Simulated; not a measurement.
{"material": "Pm-3n Mo₃Ge(111) on C2/c Y₂SiO₅(10-1)", "family": "metals on semiconductors and insulators", "design": {"substrate": "Y2SiO5", "film": "Mo3Ge", "fit": 1}, "method": "One abrupt interface between two stoichiometric slabs in vacuum, at 0 K, with the film strained to the substrate. Indices are on the axes of each space group's standard setting. Each crystal was relaxed beforehand in r²SCAN+rVV10 in VASP. The learned potential PET-MAD ranked its faces and endings, and with D3 chose the arrangement, and but for magnetic metals and some other magnets set the film's thinning and inner displacements and each slab's far face, which DFT holds as they are. r²SCAN+rVV10 in our DFT code (PAW, 480 eV, dipole correction) relaxed up to 6 Å on each side of the interface, and the same atoms of each slab alone, for up to three pairs of endings. The values are those of the pair with the highest work of separation less the cost of its two cuts, which is the potential's less what the bare slabs gain in DFT. Band edges are those of the unstrained bulk crystals in HSE06, plus any spin–orbit shift from r²SCAN in VASP, lined up by the atoms' potentials in each slab's middle, and followed to the interface along any field there.", "check_against_measurements": {"summary": "The barriers were compared with published measurements on 249 pairs, whatever face was measured and with a pair's two barriers related by its measured gap, and were 0.45 eV off for electrons and 0.53 for holes (root mean square), with the largest misses on wide gaps. Their differences between two substrates under one metal beat predicting none, though for electrons only narrowly without the gaps of over 5 eV, but those between two metals on one substrate didn't: they were 0.44 eV off against 0.38, though 70% of those measured at 0.2 eV or more had the right sign. The works were compared with those of 62 pairs, mostly from liquid drops on ceramics or glass and then raised by 28% (the median by which the solid metals' calculated surface energies exceed their liquids' measured surface tensions), and were 0.76 J/m² too high on average, most of all on nitrides, SiC and diamond, and their differences were worse than predicting none (1.04 against 0.54 J/m²). The dipole is unchecked. Where two metals' barriers were calculated to differ by 0.65 eV or more, the measured difference was typically a third of that, so a ranking of metals is the calculation's, and may not hold in real contacts. The 25 electron barriers that were calculated at 0.6 eV or less, with 1.5 eV or more for holes, were 0.5 eV too low on average. About a fifth of the library was added after this comparison: most of its magnets, ordered alloys and semimetals, every crystal of over 24 atoms, and those with Pr, Nd or a noble gas. Eleven electron barriers with those metals, seven of them Cr's, were then 0.77 eV off, or 0.43 without Cr on BN, which was 2.2 eV too low. Three more were stopped unfinished.", "properties": {"electron barrier": {"bar": "missed, with an error in a change of substrate of 0.63 eV, against a bar of 0.40 and 1.31 for predicting no change", "least_change_taken_as_resolved": "0.65 eV"}, "hole barrier": {"bar": "missed, with an error in a change of substrate of 0.80 eV, against a bar of 0.40 and 1.71 for predicting no change", "least_change_taken_as_resolved": "0.8 eV"}}, "failed": {"a barrier's change between two metals on one substrate": "an error of 0.44 eV, against a bar of 0.40 and 0.38 for predicting no change", "work of separation": "an error in a change of 1.04 J/m², against a bar of 0.45 and 0.54 for predicting no change"}}, "known_limit": "Against measurements of liquid metals on crystals with a gap, this method's works of separation did worse than predicting no change. They are those of ideal, clean faces, and can be many times the measured ones, above all on diamond, SiC and nitrides. Our DFT code often warns that a k-mesh, which is shifted off Γ, lacks the crystal's symmetry. For 107 bulk crystals with that warning, the HSE06 gaps were within 0.1 eV of VASP's. Its effect on the slabs is untested.", "warnings": ["Only those faces of Y₂SiO₅ that have small cells were tried, so it may have one of lower energy.", "Nothing tests how far the two crystals would react in time, or whether this interface could be grown. Other faces, endings or oxygen contents can give very different values."], "substrate": {"formula": "Y2SiO5", "space_group": "C2/c", "lattice_lengths_A": [14.412, 6.704, 10.377], "face": "(10-1)", "cells_in_the_ending": 1, "outer_planes_before_relaxing": "O₂, Y₂O₂ at 0.4 Å, Si₂O₂ at 1.2 Å, Y₂O₂ at 1.8 Å", "on_the_relaxed_bare_face": "each element's outermost atom lies at a depth of 0.0 Å for O, 0.6 Å for Y and 1.1 Å for Si", "hse06_gap_eV": 6.56, "r2scan_rvv10_gap_without_spin_orbit_coupling_eV": 5.42, "spin_orbit_coupling_included": true, "bare_ionisation_energy_eV": 7.17, "bare_electron_affinity_eV": 0.61}, "film": {"formula": "Mo3Ge", "space_group": "Pm-3n", "lattice_lengths_A": [4.932, 4.932, 4.932], "face": "(111)", "cells_in_the_ending": 1, "outer_planes_before_relaxing": "Mo₃, Ge at 0.7 Å, Mo₃ at 1.4 Å, Ge at 2.1 Å", "on_the_relaxed_bare_face": "each element's outermost atom lies at a depth of 0.0 Å for Mo and 0.6 Å for Ge", "note": "The lattice lengths are the unstrained crystal's, and the bare levels the strained film's.", "bare_work_function_eV": 4.05}, "fit": "2 cells of Mo₃Ge(111) on 1 of Y₂SiO₅(10-1), with [10-1] along [010], in 83.7 Å² and 200 atoms; the film is strained by +3.4% and −3.9% in the plane and +0.4% along its normal", "values": {"electron_barrier_eV": 2.38, "hole_barrier_eV": 4.18, "work_of_separation_J_per_m2": 1.88, "shortest_distance_across_A": 1.99, "interface_dipole_eV": 1.05}, "standard_errors": {"work_of_separation_J_per_m2": 0.07, "electron_barrier_eV": 0.37, "hole_barrier_eV": 0.37, "interface_dipole_eV": 0.13, "shortest_distance_across_A": 0.04}, "definitions": {"electron_barrier_eV": "The substrate's conduction edge less the Fermi level.", "hole_barrier_eV": "The Fermi level less the substrate's valence edge.", "work_of_separation_J_per_m2": "The energy to part the interface into two relaxed slabs, with the film still strained.", "shortest_distance_across_A": "The shortest distance between an atom of the substrate and one of the film.", "interface_dipole_eV": "How far joining raises the film's levels against the substrate's, from where a common vacuum level puts them.", "standard_errors": "Rough allowances for tied endings, a field in a slab, charge in r²SCAN's bands or a semimetal's gap on the k-mesh. They aren't statistical, and leave out the method's own error."}, "search": ["the learned potential PET-MAD, with D3's dispersion, relaxed 64 placings of 4 pairs of endings, and has a work of separation of 1.85 J/m² for this one", "Y₂SiO₅ ends, before relaxing and in one cell of its face, in O₂, Y₂O₂ at 0.4 Å, Si₂O₂ at 1.2 Å, Y₂O₂ at 1.8 Å", "Mo₃Ge ends, before relaxing and in one cell of its face, in Mo₃, Ge at 0.7 Å, Mo₃ at 1.4 Å, Ge at 2.1 Å"], "other_endings": ["in the same DFT with Y₂SiO₅ ending in O₄, Y₂ at 0.4 Å, Si₂O₂ at 1.0 Å, Y₂O₂ at 1.7 Å, which ranks 0.01 J/m² behind: electron barrier 1.64 eV, hole barrier 4.92 eV, dipole +0.78 eV and work of separation 1.74 J/m², with a bare ionisation energy of 8.19 eV for Y₂SiO₅ and Mo–O nearest across (its joined cell's furthest atom, of O, moved 0.89 Å)", "in the same DFT with Y₂SiO₅ ending in O₄, Y₂ at 0.4 Å, Si₂O₂ at 1.0 Å, Y₂O₂ at 1.7 Å and Mo₃Ge ending in Ge, Mo₃ at 0.7 Å, Ge at 1.4 Å, Mo₃ at 2.1 Å, which ranks 0.35 J/m² behind: electron barrier 2.55 eV, hole barrier 4.01 eV, dipole +0.28 eV and work of separation 1.45 J/m², with a bare ionisation energy of 8.19 eV for Y₂SiO₅, a bare work function of 4.46 eV for Mo₃Ge and Mo–O nearest across (its joined cell's furthest atom, of Mo, moved 0.60 Å)", "another pair of endings ties with the first, in this ranking or in the potential's alone, so its values could have come first"], "bonding": "shortest distance across 1.99 Å (Mo–O, the film's atom first); contacts within 1.17 times their covalent radii and 0.7 Å of both atoms' shortest: Mo–O 4.8 per nm² at 1.99–2.03 Å, Mo–Y 9.6 per nm² at 3.35–3.98 Å", "structure": {"cell_A": [[6.704, 0.0, 0.0], [0.0, 12.488, 0.0], [0.0, 0.0, 48.0]], "symbols": "O O O O Y Y Si Si O O Y Y O O O O O O O O Y Y O O Si Si Y Y O O O O O O O O Y Y Si Si O O Y Y O O O O O O O O Y Y O O Si Si Y Y O O O O O O O O Y Y Si Si O O Y Y O O O O O O O O Y Y O O Si Si Y Y O O O O O O O O Y Y Si Si O O Y Y O O O O O O O O Y Y O O Si Si Y Y O O O O Ge Mo Mo Mo Ge Mo Mo Mo Ge Mo Mo Mo Ge Mo Mo Mo Ge Mo Mo Mo Ge Mo Mo Mo Ge Mo Mo Mo Ge Mo Mo Mo Ge Mo Mo Mo Ge Mo Mo Mo Ge Mo Mo Mo Ge Mo Mo Mo Ge Mo Mo Mo Ge Mo Mo Mo Ge Mo Mo Mo Ge Mo Mo Mo Ge Mo Mo Mo Ge Mo Mo Mo", "substrate_atoms": 128, "positions_from_the_learned_potential_A": [[6.11, 12.44, 7.41], [3.95, 6.2, 7.41], [1.37, 5.32, 7.84], [1.98, 11.56, 7.84], [4.15, 11.78, 7.99], [5.9, 5.54, 7.99], [2.78, 5.9, 8.47], [0.57, 12.14, 8.48], [6.0, 3.56, 8.6], [4.06, 9.8, 8.6], [1.89, 9.42, 9.11], [1.46, 3.18, 9.11], [3.22, 4.62, 9.41], [0.14, 10.86, 9.42], [2.46, 7.21, 9.42], [0.9, 0.96, 9.41], [4.38, 12.09, 10.13], [5.68, 5.85, 10.13], [3.31, 2.07, 10.25], [0.04, 8.31, 10.25], [5.1, 9.9, 10.53], [4.96, 3.65, 10.53], [0.61, 3.32, 11.04], [2.74, 9.56, 11.04], [3.93, 0.82, 11.08], [6.12, 7.07, 11.08], [2.55, 7.39, 11.71], [0.8, 1.15, 11.7], [5.23, 1.47, 11.84], [4.82, 7.71, 11.84], [0.48, 6.57, 12.2], [2.87, 0.33, 12.2], [2.92, 5.27, 12.44], [0.43, 11.52, 12.44], [4.77, 10.41, 12.84], [5.29, 4.16, 12.84], [0.85, 4.43, 12.91], [2.5, 10.67, 12.91], [6.09, 11.03, 13.59], [3.96, 4.79, 13.59], [2.7, 8.52, 13.66], [0.65, 2.27, 13.66], [5.06, 1.94, 14.14], [4.99, 8.19, 14.14], [0.01, 9.72, 14.33], [3.34, 3.47, 14.33], [5.72, 12.25, 14.58], [4.33, 6.0, 14.58], [0.98, 4.72, 15.17], [2.37, 10.96, 15.17], [6.7, 7.25, 15.42], [3.36, 1.0, 15.42], [1.64, 2.53, 15.61], [1.71, 8.78, 15.61], [4.0, 8.45, 16.09], [6.06, 2.2, 16.09], [0.61, 5.93, 16.16], [2.74, 12.18, 16.16], [5.86, 0.05, 16.83], [4.2, 6.29, 16.83], [1.94, 6.56, 16.9], [1.41, 0.31, 16.9], [3.79, 11.69, 17.31], [6.27, 5.44, 17.31], [6.27, 10.4, 17.51], [3.79, 4.16, 17.51], [1.41, 3.05, 17.91], [1.94, 9.29, 17.91], [4.2, 9.55, 17.98], [5.86, 3.31, 17.98], [2.74, 3.67, 18.65], [0.61, 9.91, 18.65], [6.06, 1.16, 18.72], [4.0, 7.4, 18.72], [1.71, 7.07, 19.2], [1.64, 0.82, 19.2], [3.36, 2.36, 19.4], [6.7, 8.6, 19.4], [2.37, 4.89, 19.65], [0.98, 11.13, 19.65], [4.33, 9.84, 20.23], [5.72, 3.6, 20.23], [3.34, 12.37, 20.48], [0.01, 6.13, 20.48], [4.99, 7.66, 20.67], [5.06, 1.41, 20.67], [0.65, 1.08, 21.15], [2.7, 7.33, 21.15], [3.96, 11.06, 21.23], [6.09, 4.81, 21.23], [2.55, 5.15, 21.9], [0.8, 11.42, 21.91], [5.25, 11.69, 22.04], [4.81, 5.44, 22.04], [0.52, 4.28, 22.26], [2.84, 10.55, 22.28], [2.91, 2.94, 22.64], [0.44, 9.26, 22.73], [4.81, 8.16, 23.04], [5.25, 1.93, 23.08], [0.82, 2.22, 22.98], [2.52, 8.47, 22.94], [6.02, 8.93, 23.85], [3.99, 2.67, 23.82], [2.62, 6.34, 23.8], [0.7, 0.1, 23.85], [5.19, 12.4, 24.46], [4.8, 6.18, 24.47], [6.45, 7.87, 25.03], [3.57, 1.63, 25.02], [5.63, 10.23, 24.69], [4.25, 4.04, 24.61], [0.85, 2.5, 25.2], [2.67, 8.67, 25.12], [0.01, 5.16, 24.95], [3.29, 11.44, 25.04], [1.69, 0.35, 25.81], [1.6, 6.63, 25.75], [3.75, 6.04, 26.61], [6.19, 12.28, 26.58], [0.38, 3.89, 25.88], [2.88, 10.09, 25.84], [6.19, 9.86, 26.89], [3.63, 3.66, 26.77], [1.63, 4.5, 26.7], [1.47, 10.6, 26.43], [3.96, 9.83, 27.04], [5.86, 3.55, 26.87], [2.36, 3.34, 40.59], [6.59, 6.81, 39.88], [4.08, 5.5, 39.85], [6.44, 3.86, 39.87], [2.37, 7.5, 39.29], [4.95, 7.97, 38.63], [4.07, 3.42, 38.6], [1.46, 4.89, 38.61], [5.72, 5.43, 37.77], [3.21, 9.07, 37.16], [0.7, 7.52, 37.15], [3.19, 5.98, 37.14], [2.37, 3.37, 36.46], [4.89, 3.89, 35.73], [0.71, 5.47, 35.73], [4.87, 7.03, 35.74], [2.37, 7.56, 35.02], [3.21, 4.96, 34.31], [0.69, 3.4, 34.31], [6.56, 8.08, 34.3], [5.72, 5.47, 33.61], [1.53, 6.0, 32.88], [4.08, 7.57, 32.9], [1.54, 9.15, 32.88], [2.35, 3.4, 32.17], [6.55, 7.07, 31.52], [4.05, 5.5, 31.46], [6.59, 3.98, 31.42], [2.42, 7.59, 30.89], [4.87, 8.21, 30.04], [4.01, 3.36, 30.07], [1.69, 5.05, 30.01], [5.75, 5.59, 29.4], [3.06, 9.16, 28.73], [0.84, 7.39, 28.86], [3.38, 6.51, 28.54], [5.71, 9.58, 40.59], [3.24, 0.57, 39.88], [0.73, 11.74, 39.85], [3.08, 10.1, 39.87], [5.72, 1.26, 39.29], [1.59, 1.73, 38.63], [0.72, 9.66, 38.6], [4.82, 11.13, 38.61], [2.37, 11.68, 37.77], [6.56, 2.83, 37.16], [4.05, 1.28, 37.15], [6.54, 12.22, 37.14], [5.72, 9.61, 36.46], [1.54, 10.13, 35.73], [4.06, 11.72, 35.73], [1.52, 0.78, 35.74], [5.73, 1.32, 35.02], [6.56, 11.2, 34.31], [4.05, 9.64, 34.31], [3.21, 1.84, 34.3], [2.36, 11.72, 33.61], [4.86, 12.26, 32.89], [0.7, 1.32, 32.9], [4.88, 2.91, 32.88], [5.72, 9.67, 32.19], [3.14, 0.8, 31.47], [0.67, 11.74, 31.45], [3.22, 10.21, 31.44], [5.71, 1.35, 30.89], [1.44, 1.94, 29.99], [0.7, 9.58, 30.08], [4.98, 11.28, 30.04], [2.18, 11.76, 29.27], [6.15, 2.87, 28.74], [3.92, 1.11, 28.86], [6.31, 0.28, 28.5]], "relaxed_positions_A": [[6.11, 12.44, 7.41], [3.95, 6.2, 7.41], [1.37, 5.32, 7.84], [1.98, 11.56, 7.84], [4.15, 11.78, 7.99], [5.9, 5.54, 7.99], [2.78, 5.9, 8.47], [0.57, 12.14, 8.48], [6.0, 3.56, 8.6], [4.06, 9.8, 8.6], [1.89, 9.42, 9.11], [1.46, 3.18, 9.11], [3.22, 4.62, 9.41], [0.14, 10.86, 9.42], [2.46, 7.21, 9.42], [0.9, 0.96, 9.41], [4.38, 12.09, 10.13], [5.68, 5.85, 10.13], [3.31, 2.07, 10.25], [0.04, 8.31, 10.25], [5.1, 9.9, 10.53], [4.96, 3.65, 10.53], [0.61, 3.32, 11.04], [2.74, 9.56, 11.04], [3.93, 0.82, 11.08], [6.12, 7.07, 11.08], [2.55, 7.39, 11.71], [0.8, 1.15, 11.7], [5.23, 1.47, 11.84], [4.82, 7.71, 11.84], [0.48, 6.57, 12.2], [2.87, 0.33, 12.2], [2.92, 5.27, 12.44], [0.43, 11.52, 12.44], [4.77, 10.41, 12.84], [5.29, 4.16, 12.84], [0.85, 4.43, 12.91], [2.5, 10.67, 12.91], [6.09, 11.03, 13.59], [3.96, 4.79, 13.59], [2.7, 8.52, 13.66], [0.65, 2.27, 13.66], [5.06, 1.94, 14.14], [4.99, 8.19, 14.14], [0.01, 9.72, 14.33], [3.34, 3.47, 14.33], [5.72, 12.25, 14.58], [4.33, 6.0, 14.58], [0.98, 4.72, 15.17], [2.37, 10.96, 15.17], [6.7, 7.25, 15.42], [3.36, 1.0, 15.42], [1.64, 2.53, 15.61], [1.71, 8.78, 15.61], [4.0, 8.45, 16.09], [6.06, 2.2, 16.09], [0.61, 5.93, 16.16], [2.74, 12.18, 16.16], [5.86, 0.05, 16.83], [4.2, 6.29, 16.83], [1.94, 6.56, 16.9], [1.41, 0.31, 16.9], [3.79, 11.69, 17.31], [6.27, 5.44, 17.31], [6.27, 10.4, 17.51], [3.79, 4.16, 17.51], [1.41, 3.05, 17.91], [1.94, 9.29, 17.91], [4.2, 9.55, 17.98], [5.86, 3.31, 17.98], [2.74, 3.67, 18.65], [0.61, 9.91, 18.65], [6.06, 1.16, 18.72], [4.0, 7.4, 18.72], [1.71, 7.07, 19.2], [1.64, 0.82, 19.2], [3.36, 2.36, 19.4], [6.7, 8.6, 19.4], [2.37, 4.89, 19.65], [0.98, 11.13, 19.65], [4.33, 9.84, 20.23], [5.72, 3.6, 20.23], [3.34, 12.37, 20.48], [0.01, 6.13, 20.48], [4.99, 7.66, 20.67], [5.06, 1.41, 20.67], [0.65, 1.08, 21.15], [2.7, 7.33, 21.15], [3.96, 11.06, 21.23], [6.09, 4.81, 21.23], [2.56, 5.15, 21.92], [0.8, 11.41, 21.92], [5.25, 11.69, 22.03], [4.8, 5.45, 22.02], [0.53, 4.27, 22.24], [2.83, 10.54, 22.26], [2.91, 2.95, 22.63], [0.44, 9.27, 22.73], [4.81, 8.17, 23.03], [5.25, 1.94, 23.06], [0.83, 2.22, 22.98], [2.52, 8.47, 22.95], [6.02, 8.93, 23.85], [3.99, 2.67, 23.81], [2.62, 6.33, 23.79], [0.7, 0.08, 23.83], [5.2, 12.4, 24.49], [4.8, 6.18, 24.5], [6.46, 7.86, 25.01], [3.53, 1.61, 24.97], [5.65, 10.24, 24.7], [4.24, 4.03, 24.63], [0.75, 2.45, 25.18], [2.71, 8.65, 25.11], [-0.0, 5.14, 24.92], [3.31, 11.41, 25.03], [1.68, 0.32, 25.77], [1.6, 6.61, 25.73], [3.75, 6.07, 26.62], [6.23, 12.3, 26.58], [0.38, 3.87, 25.85], [2.89, 10.07, 25.85], [6.2, 9.87, 26.93], [3.65, 3.67, 26.8], [1.68, 4.46, 26.6], [1.47, 10.58, 26.42], [3.96, 9.84, 27.06], [5.88, 3.62, 26.91], [2.36, 3.37, 40.69], [6.59, 6.84, 39.98], [4.08, 5.53, 39.95], [6.44, 3.88, 39.97], [2.37, 7.53, 39.38], [4.95, 8.0, 38.72], [4.07, 3.44, 38.69], [1.46, 4.92, 38.71], [5.72, 5.46, 37.86], [3.21, 9.1, 37.25], [0.7, 7.54, 37.24], [3.19, 6.0, 37.24], [2.37, 3.4, 36.56], [4.89, 3.91, 35.82], [0.71, 5.5, 35.82], [4.87, 7.05, 35.84], [2.37, 7.59, 35.12], [3.21, 4.98, 34.4], [0.69, 3.42, 34.4], [6.56, 8.11, 34.4], [5.72, 5.48, 33.71], [1.52, 6.02, 32.98], [4.07, 7.58, 33.01], [1.53, 9.17, 32.97], [2.36, 3.42, 32.25], [6.51, 7.08, 31.62], [4.07, 5.51, 31.54], [6.61, 4.01, 31.51], [2.42, 7.6, 30.96], [4.89, 8.23, 30.11], [4.02, 3.36, 30.12], [1.71, 5.02, 30.08], [5.75, 5.58, 29.45], [3.1, 9.16, 28.77], [0.88, 7.36, 28.92], [3.33, 6.59, 28.51], [5.71, 9.61, 40.69], [3.24, 0.59, 39.98], [0.73, 11.77, 39.95], [3.08, 10.13, 39.97], [5.72, 1.28, 39.38], [1.59, 1.76, 38.72], [0.72, 9.69, 38.69], [4.82, 11.16, 38.71], [2.37, 11.7, 37.86], [6.56, 2.86, 37.25], [4.05, 1.3, 37.24], [6.54, 12.25, 37.24], [5.72, 9.64, 36.56], [1.54, 10.15, 35.82], [4.06, 11.74, 35.82], [1.52, 0.81, 35.84], [5.73, 1.34, 35.12], [6.56, 11.23, 34.4], [4.05, 9.67, 34.4], [3.21, 1.87, 34.4], [2.36, 11.74, 33.7], [4.85, 12.27, 32.98], [0.7, 1.34, 33.0], [4.87, 2.93, 32.96], [5.73, 9.68, 32.27], [3.11, 0.82, 31.55], [0.68, 11.73, 31.55], [3.25, 10.24, 31.53], [5.73, 1.36, 30.97], [1.47, 2.02, 30.02], [0.71, 9.58, 30.12], [5.01, 11.27, 30.12], [2.18, 11.75, 29.37], [6.14, 2.9, 28.76], [3.94, 1.07, 28.95], [6.28, 0.37, 28.49]], "largest_force_eV_per_A": 0.021}, "run_times": ["structure search with the learned potential PET-MAD and D3 (200 atoms): 625 s on 16 vCPUs (AMD EPYC).", "r²SCAN+rVV10 potentials and edges of a bulk crystal in our DFT code (32 atoms): 22 s on 16 vCPUs (Intel Xeon).", "HSE06 band edges of a bulk crystal in our DFT code (32 atoms): 7 s on 60 vCPUs (AMD EPYC).", "r²SCAN+rVV10 relaxation of a slab in our DFT code, 7 runs (72 to 200 atoms): 162 to 2,004 s each on 16 vCPUs (AMD EPYC, Intel Xeon).", "r²SCAN+rVV10 single point of a slab in our DFT code, 3 runs (200 atoms): 352 to 447 s each on 60 vCPUs (Intel Xeon).", "r²SCAN+rVV10 single point of a slab in our DFT code, 4 runs (72 to 128 atoms): 128 to 254 s each on 16 vCPUs (Intel Xeon)."]}